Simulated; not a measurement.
{"material": "P6₃mc BeO(10-10) on Fm-3m LaN(100)", "family": "junctions of semiconductors and insulators", "design": {"substrate": "LaN", "film": "BeO", "fit": 1}, "method": "One abrupt interface between two stoichiometric slabs in vacuum, at 0 K, with the film strained to the substrate. Indices are on the axes of each space group's standard setting. Each crystal was relaxed beforehand in r²SCAN+rVV10 in VASP. The learned potential PET-MAD ranked its faces and endings, and with D3 chose the arrangement, and but for magnetic metals and some other magnets set the film's thinning and inner displacements and each slab's far face, which DFT holds as they are. r²SCAN+rVV10 in our DFT code (PAW, 480 eV, dipole correction) relaxed up to 6 Å on each side of the interface, and the same atoms of each slab alone, for up to three pairs of endings. The values are those of the pair with the highest work of separation less the cost of its two cuts, which is the potential's less what the bare slabs gain in DFT. Band edges are those of the unstrained bulk crystals in HSE06, plus any spin–orbit shift from r²SCAN in VASP, lined up by the atoms' potentials in each slab's middle, and followed to the interface along any field there.", "check_against_measurements": {"summary": "The valence offsets were compared with published measurements on 103 pairs, whatever face was measured, and the conduction offsets on 40, many of them derived from measured gaps. They were 0.91 and 0.93 eV off (root mean square). Half of the valence offsets were within 0.38 eV, but 19 missed by over 1 eV, and the worst by 3.9 eV. Sorted afterwards, those with a face that is said to be made neutral by a partly filled plane, or with a warning of a field, did no better than predicting no change, and those with a gap of over 6 eV were about 1.2 eV off. The work and the dipole are unchecked. About a fifth of the library was added after this comparison: most of its magnets, ordered alloys and semimetals, every crystal of over 24 atoms, and those with Pr, Nd or a noble gas.", "properties": {"valence offset": {"bar": "missed, with a mean error in a change of 0.92 eV, against a bar of 0.35 and 1.76 for predicting no change", "least_change_taken_as_resolved": "0.95 eV"}, "conduction offset": {"bar": "missed, with a mean error in a change of 0.70 eV, against a bar of 0.35 and 1.42 for predicting no change", "least_change_taken_as_resolved": "0.95 eV"}}}, "known_limit": "Our DFT code often warns that a k-mesh, which is shifted off Γ, lacks the crystal's symmetry. For 107 bulk crystals with that warning, the HSE06 gaps were within 0.1 eV of VASP's. Its effect on the slabs is untested.", "warnings": ["Nothing tests how far the two crystals would react in time, or whether this interface could be grown. Other faces, endings or oxygen contents can give very different values."], "substrate": {"formula": "LaN", "space_group": "Fm-3m", "lattice_lengths_A": [5.29, 5.29, 5.29], "face": "(100)", "cells_in_the_ending": 1, "outer_planes_before_relaxing": "LaN, LaN at 2.6 Å", "on_the_relaxed_bare_face": "each element's outermost atom lies at a depth of 0.0 Å for La and 0.2 Å for N", "hse06_gap_eV": 0.64, "r2scan_rvv10_gap_without_spin_orbit_coupling_eV": 0.13, "spin_orbit_coupling_included": true, "bare_ionisation_energy_eV": 3.43, "bare_electron_affinity_eV": 2.78}, "film": {"formula": "BeO", "space_group": "P6_3mc", "lattice_lengths_A": [2.689, 2.689, 4.366], "face": "(10-10)", "cells_in_the_ending": 1, "outer_planes_before_relaxing": "BeO, BeO at 0.8 Å, BeO at 2.3 Å", "on_the_relaxed_bare_face": "each element's outermost atom lies at a depth of 0.0 Å for O and 0.2 Å for Be", "note": "The lattice lengths are the unstrained crystal's, and the bare levels the strained film's.", "hse06_gap_eV": 9.59, "r2scan_rvv10_gap_without_spin_orbit_coupling_eV": 8.51, "spin_orbit_coupling_included": false, "bare_ionisation_energy_eV": 8.49, "bare_electron_affinity_eV": -1.11}, "fit": "6 cells of BeO(10-10) on 5 of LaN(100), with [1-210] along [001], in 70.0 Å² and 258 atoms; the film is strained by +1.0% and −1.6% in the plane and +0.3% along its normal", "values": {"valence_offset_eV": -3.78, "conduction_offset_eV": 5.18, "work_of_separation_J_per_m2": 0.81, "shortest_distance_across_A": 1.67, "interface_dipole_eV": 1.29, "alignment": "straddling (type I), with the lower conduction edge in LaN and the higher valence edge in LaN"}, "standard_errors": {}, "definitions": {"valence_offset_eV": "The film's valence edge less the substrate's.", "conduction_offset_eV": "The film's conduction edge less the substrate's.", "work_of_separation_J_per_m2": "The energy to part the interface into two relaxed slabs, with the film still strained.", "shortest_distance_across_A": "The shortest distance between an atom of the substrate and one of the film.", "interface_dipole_eV": "How far joining raises the film's levels against the substrate's, from where a common vacuum level puts them."}, "search": ["the learned potential PET-MAD, with D3's dispersion, relaxed 32 placings, and has a work of separation of 1.17 J/m² for this one", "LaN ends, before relaxing and in one cell of its face, in LaN, LaN at 2.6 Å", "BeO ends, before relaxing and in one cell of its face, in BeO, BeO at 0.8 Å, BeO at 2.3 Å"], "other_endings": [], "bonding": "shortest distance across 1.67 Å (Be–N, the film's atom first); contacts within 1.17 times their covalent radii and 0.7 Å of both atoms' shortest: Be–N 2.9 per nm² at 1.67–1.78 Å, O–La 10.0 per nm² at 2.49–3.12 Å, Be–La 10.0 per nm² at 2.93–3.45 Å", "structure": {"cell_A": [[3.741, 3.741, 0.0], [-11.222, 7.481, 0.0], [0.0, 0.0, 51.2]], "symbols": "La N La N La N La N La N La N La N La N La N La N La N La N La N La N La N La N La N La N La N La N La N La N La N La N La N La N La N La N La N La N La N La N La N La N La N La N La N La N La N La N La N La N La N La N La N Be O Be O Be O Be O Be O Be O Be O Be O Be O Be O Be O Be O Be O Be O Be O Be O Be O Be O Be O Be O Be O Be O Be O Be O Be O Be O Be O Be O Be O Be O Be O Be O Be O Be O Be O Be O Be O Be O Be O Be O Be O Be O Be O Be O Be O Be O Be O Be O Be O Be O Be O Be O Be O Be O Be O Be O Be O Be O Be O Be O Be O Be O Be O Be O Be O Be O Be O Be O Be O Be O Be O Be O Be O Be O Be O Be O Be O Be O Be O Be O Be O Be O Be O Be O", "substrate_atoms": 90, "positions_from_the_learned_potential_A": [[-7.48, 7.48, 6.63], [-5.62, 9.34, 6.73], [-5.61, 9.35, 9.16], [-7.48, 7.48, 9.08], [-7.48, 7.48, 11.75], [-5.61, 9.35, 11.75], [-5.61, 9.35, 14.4], [-7.48, 7.48, 14.4], [-7.48, 7.48, 17.04], [-5.61, 9.35, 17.04], [-5.61, 9.35, 19.69], [-7.48, 7.48, 19.69], [-7.48, 7.48, 22.33], [-5.61, 9.35, 22.33], [-5.61, 9.36, 24.9], [-7.46, 7.46, 25.03], [-7.45, 7.42, 27.5], [-5.46, 9.68, 27.87], [-3.74, 3.74, 6.63], [-1.88, 5.6, 6.73], [-1.87, 5.61, 9.16], [-3.74, 3.74, 9.08], [-3.74, 3.74, 11.75], [-1.87, 5.61, 11.75], [-1.87, 5.61, 14.4], [-3.74, 3.74, 14.4], [-3.74, 3.74, 17.04], [-1.87, 5.61, 17.04], [-1.87, 5.61, 19.69], [-3.74, 3.74, 19.69], [-3.74, 3.74, 22.33], [-1.87, 5.61, 22.33], [-1.88, 5.59, 24.94], [-3.64, 3.64, 24.96], [-3.84, 3.72, 27.55], [-2.0, 5.9, 27.29], [-3.74, 7.48, 6.63], [-5.62, 5.6, 6.73], [-5.61, 5.61, 9.16], [-3.74, 7.48, 9.08], [-3.74, 7.48, 11.75], [-5.61, 5.61, 11.75], [-5.61, 5.61, 14.4], [-3.74, 7.48, 14.4], [-3.74, 7.48, 17.04], [-5.61, 5.61, 17.04], [-5.61, 5.61, 19.69], [-3.74, 7.48, 19.69], [-3.74, 7.48, 22.33], [-5.61, 5.61, 22.33], [-5.62, 5.59, 24.89], [-3.85, 7.57, 24.86], [-3.78, 7.46, 27.49], [-5.54, 5.51, 27.2], [0.0, 0.0, 6.63], [-9.36, 9.34, 6.73], [-9.35, 9.35, 9.16], [-0.0, 0.0, 9.08], [0.0, 0.0, 11.75], [1.87, 1.87, 11.75], [1.87, 1.87, 14.4], [0.0, 0.0, 14.4], [0.0, 0.0, 17.04], [1.87, 1.87, 17.04], [1.87, 1.87, 19.69], [-11.22, 7.48, 19.69], [0.0, 0.0, 22.33], [-9.35, 9.35, 22.33], [-9.35, 9.32, 24.9], [-7.44, 11.19, 24.84], [-7.52, 11.17, 27.58], [1.77, 2.07, 27.16], [0.0, 3.74, 6.63], [-1.88, 1.86, 6.73], [-1.87, 1.87, 9.16], [-0.0, 3.74, 9.08], [0.0, 3.74, 11.75], [-1.87, 1.87, 11.75], [-1.87, 1.87, 14.4], [-0.0, 3.74, 14.4], [-0.0, 3.74, 17.04], [-1.87, 1.87, 17.04], [-1.87, 1.87, 19.69], [0.0, 3.74, 19.69], [-0.0, 3.74, 22.33], [-1.87, 1.87, 22.33], [-1.85, 1.85, 24.93], [-0.04, 3.78, 24.94], [0.03, 3.68, 27.46], [-1.57, 1.87, 27.74], [-5.01, 7.82, 44.34], [-6.06, 8.87, 44.57], [-9.26, 6.46, 43.92], [-10.44, 7.64, 43.85], [-3.98, 8.67, 42.23], [-8.88, 6.08, 42.27], [-6.46, 9.27, 41.51], [-7.63, 10.45, 41.49], [-4.91, 7.72, 39.94], [-6.08, 8.89, 39.95], [-9.27, 6.47, 39.16], [-10.44, 7.64, 39.16], [-3.97, 8.66, 37.61], [-8.88, 6.09, 37.62], [-6.47, 9.28, 36.83], [-7.64, 10.45, 36.82], [-4.91, 7.72, 35.27], [-6.08, 8.89, 35.28], [-9.27, 6.47, 34.5], [-10.44, 7.64, 34.49], [-3.97, 8.66, 32.97], [-8.87, 6.08, 32.94], [-8.38, 7.4, 32.18], [-9.51, 8.57, 32.14], [-4.91, 7.74, 30.63], [-6.06, 8.89, 30.63], [-9.35, 6.39, 29.63], [-10.43, 7.6, 29.85], [-1.89, 4.71, 44.34], [-2.94, 5.75, 44.57], [-2.4, 7.09, 43.92], [-3.58, 8.26, 43.85], [-0.87, 5.55, 42.23], [-2.02, 6.7, 42.27], [-3.34, 6.15, 41.51], [-4.52, 7.33, 41.49], [-1.79, 4.6, 39.94], [-2.96, 5.77, 39.95], [-2.41, 7.1, 39.16], [-3.59, 8.27, 39.16], [-0.85, 5.54, 37.61], [-2.03, 6.71, 37.62], [-3.35, 6.16, 36.83], [-4.52, 7.33, 36.82], [-1.79, 4.6, 35.27], [-2.96, 5.77, 35.28], [-2.41, 7.1, 34.5], [-3.59, 8.27, 34.49], [-0.84, 5.51, 32.95], [-2.01, 6.7, 32.95], [-5.23, 4.31, 32.26], [-6.38, 5.46, 32.17], [-1.79, 4.57, 30.55], [-2.96, 5.77, 30.64], [-2.48, 7.16, 30.19], [-3.53, 8.22, 29.91], [1.22, 1.59, 44.34], [0.17, 2.64, 44.57], [0.71, 3.97, 43.92], [-0.47, 5.15, 43.85], [2.25, 2.43, 42.23], [1.09, 3.59, 42.27], [-0.22, 3.04, 41.51], [-1.4, 4.21, 41.49], [1.33, 1.49, 39.94], [0.16, 2.66, 39.95], [0.7, 3.98, 39.16], [-0.47, 5.15, 39.16], [2.26, 2.42, 37.61], [1.09, 3.59, 37.62], [-0.23, 3.04, 36.83], [-1.4, 4.21, 36.82], [1.33, 1.49, 35.27], [0.16, 2.66, 35.28], [0.7, 3.98, 34.5], [-0.47, 5.15, 34.49], [2.26, 2.41, 32.94], [1.08, 3.59, 32.9], [1.66, 4.93, 32.18], [-3.27, 2.34, 32.17], [1.32, 1.48, 30.49], [0.13, 2.63, 30.48], [0.6, 4.06, 30.27], [-0.43, 5.12, 29.88], [-6.88, 5.95, 44.34], [-7.93, 7.0, 44.57], [-7.39, 8.33, 43.92], [-8.57, 9.51, 43.85], [-5.85, 6.8, 42.23], [-7.01, 7.95, 42.27], [-8.33, 7.4, 41.51], [-9.51, 8.58, 41.49], [-6.78, 5.85, 39.94], [-7.95, 7.02, 39.95], [-7.4, 8.34, 39.16], [-8.57, 9.51, 39.16], [-5.84, 6.78, 37.61], [-7.01, 7.96, 37.62], [-8.34, 7.41, 36.83], [-9.51, 8.58, 36.82], [-6.78, 5.85, 35.27], [-7.95, 7.02, 35.28], [-7.4, 8.34, 34.5], [-8.57, 9.51, 34.49], [-5.85, 6.79, 32.96], [-7.02, 7.95, 32.91], [-6.46, 9.31, 32.21], [-7.63, 10.45, 32.18], [-6.77, 5.86, 30.57], [-7.95, 6.99, 30.5], [-7.5, 8.46, 30.29], [-8.5, 9.5, 29.89], [-3.76, 2.84, 44.34], [-4.81, 3.88, 44.57], [-4.27, 5.22, 43.92], [-5.45, 6.39, 43.85], [-2.74, 3.68, 42.23], [-3.89, 4.83, 42.27], [-5.21, 4.28, 41.51], [-6.39, 5.46, 41.49], [-3.66, 2.73, 39.94], [-4.83, 3.9, 39.95], [-4.28, 5.23, 39.16], [-5.46, 6.4, 39.16], [-2.72, 3.67, 37.61], [-3.9, 4.84, 37.62], [-5.22, 4.29, 36.83], [-6.39, 5.46, 36.82], [-3.66, 2.73, 35.27], [-4.83, 3.9, 35.28], [-4.28, 5.23, 34.5], [-5.46, 6.4, 34.49], [-2.71, 3.65, 32.95], [-3.89, 4.83, 32.95], [-3.36, 6.17, 32.26], [-4.5, 7.33, 32.2], [-3.64, 2.71, 30.62], [-4.82, 3.91, 30.61], [-4.41, 5.37, 30.21], [-5.43, 6.43, 29.91], [3.09, 3.46, 44.34], [2.04, 4.51, 44.57], [-1.16, 2.1, 43.92], [-2.34, 3.28, 43.85], [0.38, 0.56, 42.23], [-0.78, 1.72, 42.27], [1.65, 4.91, 41.51], [-3.27, 2.34, 41.49], [3.2, 3.36, 39.94], [2.03, 4.53, 39.95], [-1.17, 2.11, 39.16], [-2.34, 3.28, 39.16], [0.39, 0.55, 37.61], [-0.78, 1.72, 37.62], [1.64, 4.91, 36.83], [-3.27, 2.34, 36.82], [3.2, 3.36, 35.27], [2.03, 4.53, 35.28], [-1.17, 2.11, 34.5], [-2.34, 3.28, 34.49], [0.41, 0.55, 32.95], [-0.77, 1.71, 32.94], [-0.26, 3.0, 32.14], [-1.4, 4.2, 32.15], [3.22, 3.36, 30.62], [2.03, 4.54, 30.57], [-1.49, 2.1, 29.49], [-2.43, 3.34, 29.82]], "relaxed_positions_A": [[-7.48, 7.48, 6.63], [-5.62, 9.34, 6.73], [-5.61, 9.35, 9.16], [-7.48, 7.48, 9.08], [-7.48, 7.48, 11.75], [-5.61, 9.35, 11.75], [-5.61, 9.35, 14.4], [-7.48, 7.48, 14.4], [-7.48, 7.48, 17.04], [-5.61, 9.35, 17.04], [-5.61, 9.35, 19.69], [-7.48, 7.48, 19.69], [-7.48, 7.48, 22.33], [-5.61, 9.35, 22.33], [-5.62, 9.35, 24.97], [-7.44, 7.44, 25.21], [-7.34, 7.35, 27.63], [-5.41, 9.73, 28.02], [-3.74, 3.74, 6.63], [-1.88, 5.6, 6.73], [-1.87, 5.61, 9.16], [-3.74, 3.74, 9.08], [-3.74, 3.74, 11.75], [-1.87, 5.61, 11.75], [-1.87, 5.61, 14.4], [-3.74, 3.74, 14.4], [-3.74, 3.74, 17.04], [-1.87, 5.61, 17.04], [-1.87, 5.61, 19.69], [-3.74, 3.74, 19.69], [-3.74, 3.74, 22.33], [-1.87, 5.61, 22.33], [-1.89, 5.57, 24.99], [-3.62, 3.6, 25.07], [-3.86, 3.72, 27.6], [-2.02, 5.98, 27.39], [-3.74, 7.48, 6.63], [-5.62, 5.6, 6.73], [-5.61, 5.61, 9.16], [-3.74, 7.48, 9.08], [-3.74, 7.48, 11.75], [-5.61, 5.61, 11.75], [-5.61, 5.61, 14.4], [-3.74, 7.48, 14.4], [-3.74, 7.48, 17.04], [-5.61, 5.61, 17.04], [-5.61, 5.61, 19.69], [-3.74, 7.48, 19.69], [-3.74, 7.48, 22.33], [-5.61, 5.61, 22.33], [-5.64, 5.57, 24.93], [-3.87, 7.6, 24.91], [-3.82, 7.44, 27.55], [-5.5, 5.52, 27.27], [0.0, 0.0, 6.63], [-9.36, 9.34, 6.73], [-9.35, 9.35, 9.16], [-0.0, 0.0, 9.08], [0.0, 0.0, 11.75], [1.87, 1.87, 11.75], [1.87, 1.87, 14.4], [0.0, 0.0, 14.4], [0.0, 0.0, 17.04], [1.87, 1.87, 17.04], [1.87, 1.87, 19.69], [-11.22, 7.48, 19.69], [0.0, 0.0, 22.33], [-9.35, 9.35, 22.33], [-9.34, 9.29, 24.98], [-7.41, 11.17, 24.89], [-7.54, 11.16, 27.66], [1.71, 2.21, 27.24], [0.0, 3.74, 6.63], [-1.88, 1.86, 6.73], [-1.87, 1.87, 9.16], [-0.0, 3.74, 9.08], [0.0, 3.74, 11.75], [-1.87, 1.87, 11.75], [-1.87, 1.87, 14.4], [0.0, 3.74, 14.4], [0.0, 3.74, 17.04], [-1.87, 1.87, 17.04], [-1.87, 1.87, 19.69], [0.0, 3.74, 19.69], [0.0, 3.74, 22.33], [-1.87, 1.87, 22.33], [-1.87, 1.83, 24.99], [-0.1, 3.79, 25.01], [-0.0, 3.7, 27.54], [-1.61, 1.82, 27.85], [-4.98, 7.84, 44.48], [-6.03, 8.89, 44.71], [-9.23, 6.48, 44.07], [-10.41, 7.66, 44.0], [-3.95, 8.68, 42.37], [-8.85, 6.1, 42.41], [-6.43, 9.29, 41.65], [-7.6, 10.46, 41.64], [-4.87, 7.74, 40.09], [-6.05, 8.91, 40.09], [-9.24, 6.49, 39.31], [-10.41, 7.66, 39.3], [-3.94, 8.67, 37.75], [-8.85, 6.1, 37.76], [-6.43, 9.3, 36.97], [-7.6, 10.47, 36.97], [-4.87, 7.74, 35.42], [-6.05, 8.91, 35.42], [-9.24, 6.49, 34.64], [-10.41, 7.66, 34.63], [-3.94, 8.68, 33.09], [-8.84, 6.1, 33.09], [-8.34, 7.41, 32.3], [-9.47, 8.59, 32.29], [-4.87, 7.76, 30.75], [-6.02, 8.91, 30.77], [-9.33, 6.43, 29.73], [-10.4, 7.63, 29.98], [-1.86, 4.72, 44.48], [-2.91, 5.77, 44.71], [-2.37, 7.1, 44.07], [-3.55, 8.28, 44.0], [-0.83, 5.56, 42.37], [-1.99, 6.72, 42.41], [-3.31, 6.17, 41.65], [-4.48, 7.35, 41.64], [-1.76, 4.62, 40.09], [-2.93, 5.79, 40.09], [-2.38, 7.11, 39.31], [-3.55, 8.28, 39.3], [-0.82, 5.55, 37.75], [-1.99, 6.73, 37.76], [-3.32, 6.18, 36.97], [-4.49, 7.35, 36.97], [-1.76, 4.62, 35.42], [-2.93, 5.79, 35.42], [-2.38, 7.11, 34.64], [-3.55, 8.28, 34.63], [-0.81, 5.52, 33.07], [-1.99, 6.72, 33.09], [-5.2, 4.32, 32.38], [-6.36, 5.48, 32.32], [-1.76, 4.57, 30.67], [-2.94, 5.78, 30.77], [-2.45, 7.16, 30.25], [-3.5, 8.23, 30.04], [1.26, 1.61, 44.48], [0.21, 2.65, 44.71], [0.75, 3.99, 44.07], [-0.43, 5.16, 44.0], [2.28, 2.45, 42.37], [1.13, 3.6, 42.41], [-0.19, 3.05, 41.65], [-1.37, 4.23, 41.64], [1.36, 1.5, 40.09], [0.19, 2.67, 40.09], [0.74, 4.0, 39.31], [-0.44, 5.17, 39.3], [2.3, 2.44, 37.75], [1.12, 3.61, 37.76], [-0.2, 3.06, 36.97], [-1.37, 4.23, 36.97], [1.36, 1.5, 35.42], [0.19, 2.67, 35.42], [0.74, 4.0, 34.64], [-0.44, 5.17, 34.63], [2.29, 2.43, 33.06], [1.12, 3.61, 33.07], [1.7, 4.95, 32.3], [-3.24, 2.36, 32.31], [1.35, 1.51, 30.61], [0.21, 2.67, 30.7], [0.64, 4.07, 30.38], [-0.4, 5.13, 30.02], [-6.85, 5.97, 44.48], [-7.9, 7.02, 44.71], [-7.36, 8.35, 44.07], [-8.54, 9.53, 44.0], [-5.82, 6.81, 42.37], [-6.98, 7.97, 42.41], [-8.3, 7.42, 41.65], [-9.47, 8.59, 41.64], [-6.74, 5.87, 40.09], [-7.92, 7.04, 40.09], [-7.37, 8.36, 39.31], [-8.54, 9.53, 39.3], [-5.81, 6.8, 37.75], [-6.98, 7.97, 37.76], [-8.3, 7.42, 36.97], [-9.48, 8.6, 36.97], [-6.74, 5.87, 35.42], [-7.92, 7.04, 35.42], [-7.37, 8.36, 34.64], [-8.54, 9.53, 34.63], [-5.82, 6.81, 33.08], [-6.99, 7.98, 33.07], [-6.42, 9.33, 32.33], [-7.6, 10.48, 32.31], [-6.75, 5.87, 30.69], [-7.92, 7.02, 30.66], [-7.46, 8.48, 30.39], [-8.46, 9.52, 30.02], [-3.73, 2.85, 44.48], [-4.78, 3.9, 44.71], [-4.24, 5.23, 44.07], [-5.42, 6.41, 44.0], [-2.7, 3.69, 42.37], [-3.86, 4.85, 42.41], [-5.18, 4.3, 41.65], [-6.35, 5.48, 41.64], [-3.63, 2.75, 40.09], [-4.8, 3.92, 40.09], [-4.25, 5.24, 39.31], [-5.42, 6.41, 39.3], [-2.69, 3.68, 37.75], [-3.86, 4.86, 37.76], [-5.19, 4.31, 36.97], [-6.36, 5.48, 36.97], [-3.63, 2.75, 35.42], [-4.8, 3.92, 35.42], [-4.25, 5.24, 34.64], [-5.42, 6.41, 34.63], [-2.68, 3.67, 33.08], [-3.87, 4.85, 33.1], [-3.32, 6.19, 32.37], [-4.48, 7.35, 32.34], [-3.62, 2.73, 30.73], [-4.8, 3.93, 30.74], [-4.38, 5.37, 30.3], [-5.4, 6.44, 30.05], [3.13, 3.48, 44.48], [2.08, 4.52, 44.71], [-1.12, 2.12, 44.07], [-2.3, 3.29, 44.0], [0.41, 0.58, 42.37], [-0.74, 1.73, 42.41], [1.68, 4.92, 41.65], [-3.24, 2.36, 41.64], [3.23, 3.37, 40.09], [2.06, 4.54, 40.09], [-1.13, 2.13, 39.31], [-2.31, 3.3, 39.3], [0.43, 0.57, 37.75], [-0.75, 1.74, 37.76], [1.67, 4.93, 36.97], [-3.24, 2.36, 36.97], [3.23, 3.37, 35.42], [2.06, 4.54, 35.42], [-1.13, 2.13, 34.64], [-2.31, 3.3, 34.63], [0.44, 0.57, 33.07], [-0.74, 1.74, 33.09], [-0.21, 3.02, 32.26], [-1.38, 4.22, 32.29], [3.25, 3.39, 30.72], [2.05, 4.57, 30.68], [-1.61, 2.06, 29.5], [-2.41, 3.35, 29.94]], "largest_force_eV_per_A": 0.055}, "run_times": ["structure search with the learned potential PET-MAD and D3 (258 atoms): 726 s on 16 vCPUs (AMD EPYC).", "r²SCAN+rVV10 potentials and edges of a bulk crystal in our DFT code, 2 runs (2 to 4 atoms): 3 s each on 16 vCPUs (AMD EPYC).", "HSE06 band edges of a bulk crystal in our DFT code, 2 runs (2 to 4 atoms): 4 s each on 16 vCPUs (AMD EPYC).", "r²SCAN+rVV10 relaxation of a slab in our DFT code, 3 runs (90 to 258 atoms): 171 to 1,796 s each on 16 vCPUs (Intel Xeon).", "r²SCAN+rVV10 single point of a slab in our DFT code, 3 runs (90 to 258 atoms): 88 to 337 s each on 16 vCPUs (Intel Xeon)."]}